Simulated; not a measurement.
{"formula": "BaLaAs2Se6", "space_group": "P2_1/c", "property": "band gap", "method": {"name": "HSE06, without phonons or spin–orbit coupling, but for the values that name the coupling", "program": "dft", "known_error": "In our tests on 150 semiconductors to which it gave 1 to 4 eV, HSE06 missed the measured gap by 0.3 eV on average, and was up to about 1 eV too narrow in ionic ones."}, "notes": ["HSE06's band edges were sought on its k-mesh, at points where the ground state's bands lie at or near their edges, and where its own levels pointed to a narrower gap. So a place that symmetry doesn't fix is usually taken from those bands, and is only rough.", "Coordinates of k are in the reciprocal axes of the conventional cell."], "structure": {"cell": {"a": 4.482, "b": 14.9, "c": 16.381, "beta": 93.38}, "sites": [["Ba", "4e", 0.2481, 0.202, 0.1786], ["La", "4e", 0.2853, 0.1316, 0.9079], ["As", "4e", 0.3227, 0.5373, 0.8032], ["As", "4e", 0.3636, 0.6348, 0.0171], ["Se", "4e", 0.1749, 0.0123, 0.0599], ["Se", "4e", 0.2382, 0.163, 0.383], ["Se", "4e", 0.2386, 0.6765, 0.722], ["Se", "4e", 0.2531, 0.7117, 0.4722], ["Se", "4e", 0.2996, 0.0874, 0.5917], ["Se", "4e", 0.3273, 0.5258, 0.2873]], "relaxed_in": "r²SCAN+rVV10", "starting_structure": "a guess, made by putting other elements into another crystal's structure, and relaxing or resizing it with learned potentials"}, "values": {"band_gap_eV": 1.74, "gap_type": "indirect", "valence_top_at": "near k = (0.49, 0, 0.2)", "conduction_bottom_at": "zone-boundary point k = (0, 0, 0.5)", "least_direct_gap_eV": 2.07, "least_direct_gap_at": "near k = (0.5, 0, −0.33)", "band_gap_with_spin_orbit_eV": 1.73}, "ground_state": {"method": "r²SCAN+rVV10", "program": "dft", "energy_above_hull_meV_per_atom": 0, "band_gap_eV": 1.33, "magnetic_order": "none"}, "notes_on_the_results": {"notes": ["The gap with spin–orbit coupling is HSE06's, less the 0.01 eV that the coupling takes from the gap in r²SCAN on this structure."]}, "run_times": {"this_property": ["HSE06 single point with band energies (40 atoms, 6 k-points, bands at 9 k-points): 1.8 min on 32 vCPUs (Intel Xeon).", "r²SCAN single point (40 atoms, 8 k-points): 46 s on 4 vCPUs (Intel Xeon).", "r²SCAN single point (40 atoms, 40 k-points): 28 s on 16 vCPUs (Intel Xeon).", "r²SCAN single point with band energies, 3 runs (40 atoms, 8 k-points): from 26 s (bands at 15 k-points) to 48 s (bands at 23 k-points) on 16 vCPUs (Intel Xeon), summing to 1.9 min.", "r²SCAN+SOC single point with band energies (40 atoms, 8 k-points, with a search for the band edges over many further k-points): 2.4 min on 16 vCPUs (Intel Xeon).", "Together these used 2.3 vCPU-hours.", "Of these, the runs added for a study of the band edges with spin–orbit coupling (methods run: r²SCAN, r²SCAN+SOC) used 81 vCPU-minutes.", "A calculation may also rest on runs that weren't added for it."]}}